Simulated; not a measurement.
{"formula": "CaMo6Te6", "space_group": "P-6", "property": "Bader charges", "method": {"name": "r²SCAN+rVV10, with Bader's analysis of the density", "program": "our DFT code", "known_error": "In our tests on over 100 crystals, our DFT code's and VASP's mean charges of an element differed by 0.01 e in the median, and by about 0.3 e at most, in perchlorates, where our DFT code's match a calculation with all the electrons."}, "notes": ["Sites are numbered by element in the order of the structure's list, and are given only where an element's atoms differ by 0.05 e or more.", "A Bader charge is not an oxidation state: in a salt it's usually smaller, and in an alloy it also counts how the atoms share the space.", "Our own script averages the atoms' charges, and gives any maximum of the density on a bond between two like atoms of a non-metal or metalloid to those atoms.", "Electrons between the atoms, as in an electride, count as an atom's unless the density has a maximum there.", "The values leave out spin–orbit coupling."], "caution": "The crystal's structure or ground state is in some doubt; see the notes after the results.", "structure": {"cell": {"a": 9.116, "c": 4.577}, "sites": [["Ca", "1a", 0, 0, 0], ["Mo", "3j", 0.1938, 0.4827, 0], ["Mo", "3k", 0.1482, 0.6234, 0.5], ["Te", "3j", 0.426, 0.3656, 0], ["Te", "3k", 0.0281, 0.273, 0.5]], "relaxed_in": "r²SCAN+rVV10", "starting_structure": "a guess, made by putting other elements into another crystal's structure, and relaxing or resizing it with learned potentials"}, "values": {"mean_charges_e": {"Ca": 1.49, "Mo": 0.46, "Te": -0.71}, "charges_of_unlike_sites_e": {"Mo1": 0.44, "Mo2": 0.49, "Te1": -0.62, "Te2": -0.8}, "mean_basin_volumes_Å3": {"Ca": 15.1, "Mo": 15.3, "Te": 36.7}}, "ground_state": {"method": "r²SCAN+rVV10", "program": "our DFT code", "energy_above_hull_meV_per_atom": 1, "magnetic_order": "none"}, "notes_on_the_results": {"notes": ["The remaining notes are on the crystal's structure and ground state.", "The ground state's bands, in r²SCAN+rVV10, touch or overlap only slightly, and that functional can close a real gap."]}, "run_times": {"this_property": ["Our DFT code, r²SCAN+rVV10 single point with Bader charges (13 atoms, 396 k-points): 31 s on 16 vCPUs (AMD EPYC)."]}}